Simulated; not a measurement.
{"material": "amorphous Si₄₉Y₄₃Mg₈ oxide", "family": "silicate, aluminate and oxynitride glasses", "design": {"Al": 0, "Mg": 8, "Sr": 0, "La": 0, "Y": 43, "Sc": 0, "Ta": 0, "Ti": 0, "nitrogen": 0}, "nominal_atomic_percent": {"Si": 18.11, "Y": 15.9, "Mg": 2.96, "O": 63.03}, "method": "One small cell of this glass, which a learned potential quenched from the melt. r²SCAN in the DFT code relaxed the atoms without spin, in a cell whose volume the potential had set, and HSE06 was run on the result. A gap lies between a cell's highest filled and lowest empty levels at Γ, so tail and defect states count. The formation energy is from the elements' crystals and O₂ and N₂ molecules, with no correction. The quench is many orders of magnitude faster than any real melt's, and the glass has no hydrogen or pores, so a deposited film may be denser or lighter. This composition may crystallise or unmix when it is really melted.", "check_against_measurements": "None of these values has been checked against measurements.", "atoms_in_the_cell": {"Mg": 2, "O": 53, "Si": 15, "Y": 14}, "shows_crystalline_order": false, "formation_energy_ev_per_atom": -3.346, "r2scan_gap_ev": 4.743, "hse06_gap_ev": 5.829, "relaxation": {"converged": true, "steps": 7, "energy_change_ev": -0.099, "largest_force_left_ev_per_angstrom": 0.039}, "structure_from_the_learned_potential": {"cubic_cell_side_angstrom": 10.412, "positions_angstrom": {"Mg": [[5.098, 10.279, 0.493], [0.76, 4.567, 6.962]], "O": [[0.74, 1.336, 2.645], [4.323, 6.866, 5.458], [4.929, 4.217, 5.256], [8.695, 1.315, 9.456], [9.159, 7.251, 3.953], [1.243, 2.971, 5.399], [2.464, 5.298, 6.288], [1.705, 2.579, 0.268], [5.227, 8.388, 0.156], [8.439, 2.204, 1.517], [8.544, 9.497, 8.279], [3.872, 1.402, 4.491], [0.958, 9.235, 2.437], [1.747, 5.585, 2.508], [6.974, 0.225, 0.891], [3.791, 0.515, 1.906], [7.029, 7.785, 2.102], [9.649, 3.265, 7.665], [8.991, 10.046, 3.154], [7.961, 0.44, 5.991], [4.811, 2.279, 7.631], [6.142, 0.027, 7.985], [7.817, 7.579, 10.12], [9.057, 4.092, 10.246], [4.534, 5.78, 7.913], [3.883, 0.072, 6.662], [3.193, 9.242, 4.597], [0.491, 0.039, 4.953], [0.336, 0.342, 7.785], [4.017, 3.902, 10.168], [10.071, 5.668, 8.333], [9.986, 7.891, 6.498], [3.894, 0.351, 9.38], [10.332, 6.755, 0.854], [5.783, 10.044, 4.48], [2.196, 3.522, 8.195], [9.825, 4.236, 2.41], [1.334, 7.497, 4.802], [4.588, 5.899, 3.116], [7.38, 4.547, 2.033], [6.516, 2.679, 10.223], [2.854, 7.666, 7.635], [1.928, 5.272, 10.199], [3.335, 3.12, 2.618], [8.555, 2.756, 4.574], [10.349, 9.849, 10.287], [2.522, 7.446, 0.978], [7.119, 8.36, 6.569], [5.691, 5.976, 0.251], [7.61, 4.985, 8.218], [6.705, 6.122, 4.709], [10.102, 5.403, 5.423], [5.698, 2.224, 2.721]], "Si": [[4.654, 0.701, 8.011], [6.468, 7.405, 0.604], [4.284, 10.303, 5.044], [9.095, 4.404, 8.654], [3.489, 6.403, 6.807], [0.219, 10.364, 3.361], [1.393, 6.207, 1.044], [7.592, 1.548, 0.236], [8.683, 3.839, 1.365], [2.42, 3.711, 9.785], [7.396, 9.867, 7.125], [5.146, 5.67, 4.635], [4.156, 1.762, 2.892], [9.665, 0.09, 8.969], [10.264, 7.004, 5.149]], "Y": [[8.416, 4.866, 4.091], [2.81, 7.507, 3.261], [5.695, 4.027, 8.696], [1.78, 0.502, 0.798], [9.869, 1.765, 6.106], [9.233, 8.44, 1.398], [3.273, 3.157, 6.213], [7.458, 1.236, 3.579], [7.209, 8.241, 4.311], [1.251, 3.478, 3.23], [1.548, 9.14, 6.402], [8.485, 7.173, 8.043], [5.187, 4.255, 1.664], [3.792, 6.979, 9.685]]}}, "structure_relaxed_by_dft": {"cubic_cell_side_angstrom": 10.412, "positions_angstrom": {"Mg": [[5.146, 10.317, 0.46], [0.753, 4.599, 6.996]], "O": [[0.75, 1.315, 2.633], [4.345, 6.873, 5.483], [4.87, 4.215, 5.163], [8.738, 1.329, 9.453], [9.142, 7.273, 4.017], [1.244, 2.983, 5.358], [2.458, 5.298, 6.279], [1.697, 2.603, 0.295], [5.204, 8.396, 0.174], [8.432, 2.196, 1.531], [8.553, 9.504, 8.285], [3.857, 1.391, 4.469], [0.965, 9.203, 2.467], [1.729, 5.598, 2.48], [7.04, 0.164, 0.837], [3.806, 0.516, 1.872], [7.001, 7.789, 2.109], [9.646, 3.3, 7.66], [9.009, 10.066, 3.144], [8.01, 0.419, 5.979], [4.823, 2.293, 7.624], [6.159, 0.038, 7.947], [7.794, 7.607, 10.127], [9.046, 4.083, 10.254], [4.505, 5.725, 7.915], [3.875, 0.079, 6.659], [3.18, 9.234, 4.603], [0.506, 0.054, 4.953], [0.353, 0.355, 7.793], [4.011, 3.91, 10.189], [10.083, 5.688, 8.374], [10.033, 7.9, 6.548], [3.923, 0.358, 9.362], [10.293, 6.753, 0.874], [5.772, 10.03, 4.508], [2.195, 3.517, 8.207], [9.821, 4.23, 2.424], [1.328, 7.477, 4.817], [4.551, 5.959, 3.096], [7.376, 4.539, 2.051], [6.511, 2.614, 10.207], [2.856, 7.656, 7.626], [1.899, 5.272, 10.184], [3.368, 3.107, 2.594], [8.562, 2.743, 4.589], [10.36, 9.842, 10.281], [2.473, 7.459, 0.931], [7.136, 8.341, 6.577], [5.693, 5.979, 0.25], [7.625, 5.011, 8.23], [6.682, 6.078, 4.671], [10.064, 5.421, 5.484], [5.72, 2.19, 2.717]], "Si": [[4.678, 0.714, 7.989], [6.451, 7.416, 0.61], [4.265, 10.303, 5.041], [9.102, 4.428, 8.669], [3.494, 6.39, 6.81], [0.231, 10.35, 3.368], [1.359, 6.212, 1.017], [7.626, 1.527, 0.236], [8.674, 3.828, 1.379], [2.421, 3.717, 9.791], [7.421, 9.853, 7.109], [5.103, 5.687, 4.606], [4.176, 1.747, 2.878], [9.679, 0.091, 8.966], [10.251, 7.008, 5.197]], "Y": [[8.435, 4.848, 4.106], [2.743, 7.543, 3.211], [5.716, 4.014, 8.729], [1.779, 0.53, 0.794], [9.898, 1.787, 6.122], [9.208, 8.462, 1.391], [3.263, 3.176, 6.213], [7.47, 1.214, 3.633], [7.165, 8.189, 4.322], [1.275, 3.46, 3.176], [1.553, 9.138, 6.389], [8.497, 7.174, 8.071], [5.187, 4.266, 1.686], [3.79, 6.971, 9.68]]}}, "run_times": ["a learned potential's quench at 7 K/ps in LAMMPS, 4 melts to a run, 4 runs (400 to 403 atoms): 3,617 to 4,041 s each on 4 vCPUs (AMD EPYC).", "a learned potential's quench of 6 small cells in LAMMPS (78 atoms): 324 s on 4 vCPUs (AMD EPYC).", "r²SCAN relaxation, 6 runs (76 to 84 atoms): 18 to 52 s each on 16 vCPUs (Intel Xeon).", "r²SCAN single point, 6 runs (76 to 84 atoms): 6 to 13 s each on 16 vCPUs (AMD EPYC, Intel Xeon).", "HSE06 single point, 6 runs (76 to 84 atoms): 15 to 56 s each on 16 vCPUs (Intel Xeon)."]}